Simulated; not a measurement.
{"material": "Pnma GeS(001) on R-3m SrZrN₂(10-14)", "family": "junctions of semiconductors and insulators", "design": {"substrate": "SrZrN2", "film": "GeS", "fit": 1}, "method": "One abrupt interface between two stoichiometric slabs in vacuum, at 0 K, with the film strained to the substrate. Indices are on the axes of each space group's standard setting. Each crystal was relaxed beforehand in r²SCAN+rVV10 in VASP. The learned potential PET-MAD ranked its faces and endings, and with D3 chose the arrangement, and but for magnetic metals and some other magnets set the film's thinning and inner displacements and each slab's far face, which DFT holds as they are. r²SCAN+rVV10 in our DFT code (PAW, 480 eV, dipole correction) relaxed up to 6 Å on each side of the interface, and the same atoms of each slab alone, for up to three pairs of endings. The values are those of the pair with the highest work of separation less the cost of its two cuts, which is the potential's less what the bare slabs gain in DFT. Band edges are those of the unstrained bulk crystals in HSE06, plus any spin–orbit shift from r²SCAN in VASP, lined up by the atoms' potentials in each slab's middle, and followed to the interface along any field there.", "check_against_measurements": {"summary": "The valence offsets were compared with published measurements on 103 pairs, whatever face was measured, and the conduction offsets on 40, many of them derived from measured gaps. They were 0.91 and 0.93 eV off (root mean square). Half of the valence offsets were within 0.38 eV, but 19 missed by over 1 eV, and the worst by 3.9 eV. Sorted afterwards, those with a face that is said to be made neutral by a partly filled plane, or with a warning of a field, did no better than predicting no change, and those with a gap of over 6 eV were about 1.2 eV off. The work and the dipole are unchecked. About a fifth of the library was added after this comparison: most of its magnets, ordered alloys and semimetals, every crystal of over 24 atoms, and those with Pr, Nd or a noble gas.", "properties": {"valence offset": {"bar": "missed, with a mean error in a change of 0.92 eV, against a bar of 0.35 and 1.76 for predicting no change", "least_change_taken_as_resolved": "0.95 eV"}, "conduction offset": {"bar": "missed, with a mean error in a change of 0.70 eV, against a bar of 0.35 and 1.42 for predicting no change", "least_change_taken_as_resolved": "0.95 eV"}}}, "known_limit": "Our DFT code often warns that a k-mesh, which is shifted off Γ, lacks the crystal's symmetry. For 107 bulk crystals with that warning, the HSE06 gaps were within 0.1 eV of VASP's. Its effect on the slabs is untested.", "warnings": ["Nothing tests how far the two crystals would react in time, or whether this interface could be grown. Other faces, endings or oxygen contents can give very different values."], "substrate": {"formula": "SrZrN2", "space_group": "R-3m", "lattice_lengths_A": [3.37, 3.37, 17.731], "face": "(10-14)", "cells_in_the_ending": 1, "outer_planes_before_relaxing": "SrZrN, N at 0.3 Å, SrZrN at 2.5 Å, N at 2.8 Å", "on_the_relaxed_bare_face": "each element's outermost atom lies at a depth of 0.0 Å for Sr, 0.2 Å for N and 0.4 Å for Zr", "hse06_gap_eV": 1.15, "r2scan_rvv10_gap_without_spin_orbit_coupling_eV": 0.6, "spin_orbit_coupling_included": true, "bare_ionisation_energy_eV": 3.5, "bare_electron_affinity_eV": 2.35}, "film": {"formula": "GeS", "space_group": "Pnma", "lattice_lengths_A": [10.519, 3.602, 4.409], "face": "(001)", "cells_in_the_ending": 1, "outer_planes_before_relaxing": "Ge, S₂ at 1.6 Å, Ge at 2.2 Å", "on_the_relaxed_bare_face": "each element's outermost atom lies at a depth of 0.0 Å for Ge and 1.3 Å for S", "note": "The lattice lengths are the unstrained crystal's, and the bare levels the strained film's.", "hse06_gap_eV": 1.69, "r2scan_rvv10_gap_without_spin_orbit_coupling_eV": 1.3, "spin_orbit_coupling_included": true, "bare_ionisation_energy_eV": 5.14, "bare_electron_affinity_eV": 3.46}, "fit": "2 cells of GeS(001) on 3 of SrZrN₂(10-14), with [010] along [20-2-1], in 71.5 Å² and 200 atoms; the film is strained by −1.8% and −3.9% in the plane and +2.5% along its normal", "values": {"valence_offset_eV": 0.21, "conduction_offset_eV": 0.75, "work_of_separation_J_per_m2": 0.6, "shortest_distance_across_A": 1.87, "interface_dipole_eV": 1.86, "alignment": "staggered (type II), with the lower conduction edge in SrZrN₂ and the higher valence edge in GeS"}, "standard_errors": {}, "definitions": {"valence_offset_eV": "The film's valence edge less the substrate's.", "conduction_offset_eV": "The film's conduction edge less the substrate's.", "work_of_separation_J_per_m2": "The energy to part the interface into two relaxed slabs, with the film still strained.", "shortest_distance_across_A": "The shortest distance between an atom of the substrate and one of the film.", "interface_dipole_eV": "How far joining raises the film's levels against the substrate's, from where a common vacuum level puts them."}, "search": ["the learned potential PET-MAD, with D3's dispersion, relaxed 32 placings, and has a work of separation of 0.56 J/m² for this one", "SrZrN₂ ends, before relaxing and in one cell of its face, in SrZrN, N at 0.3 Å, SrZrN at 2.5 Å, N at 2.8 Å", "GeS ends, before relaxing and in one cell of its face, in Ge, S₂ at 1.6 Å, Ge at 2.2 Å"], "other_endings": [], "bonding": "shortest distance across 1.87 Å (Ge–N, the film's atom first); contacts within 1.17 times their covalent radii and 0.7 Å of both atoms' shortest: Ge–N 1.4 per nm² at 1.87 Å, Ge–Sr 2.8 per nm² at 2.96–3.44 Å, S–Zr 1.4 per nm² at 3.05 Å, S–Sr 2.8 per nm² at 3.27–3.50 Å", "structure": {"cell_A": [[0.0, 7.076, 0.0], [-10.109, 0.0, 0.0], [0.0, 0.0, 60.48]], "symbols": "N Sr Zr N N Sr Zr N N Sr Zr N N Sr Zr N N Sr Zr N N Sr Zr N N Sr Zr N N Sr Zr N N Sr Zr N N Sr Zr N N Sr Zr N N Sr Zr N N Sr Zr N N Sr Zr N N Sr Zr N N Sr Zr N N Sr Zr N N Sr Zr N N Sr Zr N N Sr Zr N N Sr Zr N N Sr Zr N N Sr Zr N N Sr Zr N N Sr Zr N N Sr Zr N N Sr Zr N N Sr Zr N N Sr Zr N N Sr Zr N Ge S S Ge Ge S S Ge Ge S S Ge Ge S S Ge Ge S S Ge Ge S S Ge Ge S S Ge Ge S S Ge Ge S S Ge Ge S S Ge Ge S S Ge Ge S S Ge Ge S S Ge Ge S S Ge Ge S S Ge Ge S S Ge Ge S S Ge Ge S S Ge Ge S S Ge Ge S S Ge", "substrate_atoms": 120, "positions_from_the_learned_potential_A": [[-3.38, 1.75, 6.85], [-5.05, 6.74, 6.62], [-5.05, 3.19, 7.05], [-3.38, 4.77, 7.06], [-5.06, 3.31, 9.13], [-3.37, 1.27, 9.29], [-3.37, 4.92, 9.26], [-5.06, 6.38, 9.42], [-3.37, 4.93, 11.55], [-5.05, 2.92, 11.71], [-5.05, 6.46, 11.71], [-3.37, 0.91, 11.87], [-5.05, 6.54, 13.99], [-3.37, 4.52, 14.15], [-3.37, 0.99, 14.15], [-5.05, 2.51, 14.31], [-3.37, 1.07, 16.42], [-5.05, 6.13, 16.59], [-5.05, 2.59, 16.59], [-3.37, 4.11, 16.75], [-5.05, 2.67, 18.86], [-3.37, 0.66, 19.02], [-3.37, 4.2, 19.02], [-5.05, 5.72, 19.18], [-3.37, 4.28, 21.3], [-5.05, 2.26, 21.46], [-5.05, 5.8, 21.46], [-3.37, 0.25, 21.62], [-5.05, 5.88, 23.74], [-3.37, 3.87, 23.9], [-3.37, 0.33, 23.9], [-5.05, 1.85, 24.06], [-3.36, 0.4, 26.18], [-5.06, 5.51, 26.4], [-5.06, 1.89, 26.37], [-3.34, 3.48, 26.5], [-5.12, 2.03, 28.48], [-6.79, 0.13, 29.21], [-6.82, 3.51, 28.58], [-5.11, 5.0, 28.94], [-0.01, 1.75, 6.85], [-1.68, 6.74, 6.62], [-1.68, 3.19, 7.05], [-0.01, 4.77, 7.06], [-1.69, 3.31, 9.13], [-10.11, 1.27, 9.29], [-0.0, 4.92, 9.26], [-1.69, 6.38, 9.42], [-0.0, 4.93, 11.55], [-1.68, 2.92, 11.71], [-1.68, 6.46, 11.71], [-0.0, 0.91, 11.87], [-1.68, 6.54, 13.99], [-0.0, 4.52, 14.15], [-0.0, 0.99, 14.15], [-1.68, 2.51, 14.31], [-0.0, 1.07, 16.42], [-1.68, 6.13, 16.59], [-1.68, 2.59, 16.59], [-0.0, 4.11, 16.75], [-1.68, 2.67, 18.86], [-0.0, 0.66, 19.02], [-0.0, 4.2, 19.02], [-1.68, 5.72, 19.18], [-0.0, 4.28, 21.3], [-1.68, 2.26, 21.46], [-1.68, 5.8, 21.46], [-0.0, 0.25, 21.62], [-1.68, 5.88, 23.74], [-0.0, 3.87, 23.9], [-0.0, 0.33, 23.9], [-1.68, 1.85, 24.06], [-10.11, 0.42, 26.15], [-1.65, 5.5, 26.31], [-1.67, 1.88, 26.31], [-10.09, 3.46, 26.47], [-1.67, 2.02, 28.53], [-3.27, 0.07, 28.79], [-3.2, 3.5, 28.63], [-1.69, 5.0, 28.74], [-6.75, 1.75, 6.85], [-8.42, 6.74, 6.62], [-8.42, 3.19, 7.05], [-6.75, 4.77, 7.06], [-8.43, 3.31, 9.13], [-6.74, 1.27, 9.29], [-6.74, 4.92, 9.26], [-8.43, 6.38, 9.42], [-6.74, 4.93, 11.55], [-8.42, 2.92, 11.71], [-8.42, 6.46, 11.71], [-6.74, 0.91, 11.87], [-8.42, 6.54, 13.99], [-6.74, 4.52, 14.15], [-6.74, 0.99, 14.15], [-8.42, 2.51, 14.31], [-6.74, 1.07, 16.42], [-8.42, 6.13, 16.59], [-8.42, 2.59, 16.59], [-6.74, 4.11, 16.75], [-8.42, 2.67, 18.86], [-6.74, 0.66, 19.02], [-6.74, 4.2, 19.02], [-8.42, 5.72, 19.18], [-6.74, 4.28, 21.3], [-8.42, 2.26, 21.46], [-8.42, 5.8, 21.46], [-6.74, 0.25, 21.62], [-8.42, 5.88, 23.74], [-6.74, 3.87, 23.9], [-6.74, 0.33, 23.9], [-8.42, 1.85, 24.06], [-6.74, 0.41, 26.17], [-8.42, 5.53, 26.35], [-8.44, 1.84, 26.33], [-6.75, 3.5, 26.51], [-8.44, 2.02, 28.55], [-0.01, 0.01, 29.26], [-10.07, 3.58, 28.57], [-8.46, 5.01, 28.76], [-9.33, 1.82, 53.86], [-8.33, 0.05, 52.58], [-1.26, 1.82, 52.51], [-5.89, 0.04, 52.02], [-0.83, 0.05, 50.93], [-6.25, 1.81, 50.44], [-3.18, 0.04, 50.27], [-8.61, 1.81, 49.71], [-3.51, 1.81, 48.68], [-8.25, 0.04, 48.12], [-1.19, 1.81, 47.96], [-5.92, 0.03, 47.4], [-0.86, 0.04, 46.35], [-6.24, 1.81, 45.79], [-3.21, 0.05, 45.69], [-8.58, 1.82, 45.13], [-3.53, 1.82, 44.09], [-8.26, 0.05, 43.54], [-1.19, 1.81, 43.43], [-5.92, 0.03, 42.87], [-0.86, 0.04, 41.83], [-6.24, 1.81, 41.27], [-3.21, 0.05, 41.17], [-8.58, 1.82, 40.61], [-3.53, 1.82, 39.57], [-8.26, 0.05, 39.02], [-1.19, 1.81, 38.91], [-5.92, 0.03, 38.35], [-0.86, 0.04, 37.31], [-6.25, 1.79, 36.72], [-3.19, 0.06, 36.52], [-8.6, 1.8, 36.09], [-3.56, 1.83, 34.94], [-8.5, 0.02, 34.44], [-1.2, 1.97, 34.17], [-6.27, 6.93, 33.7], [-1.2, 0.09, 32.69], [-6.49, 1.65, 32.03], [-3.5, 0.07, 33.01], [-4.27, 1.34, 31.25], [-9.33, 5.36, 53.86], [-8.33, 3.59, 52.58], [-1.26, 5.36, 52.51], [-5.89, 3.58, 52.02], [-0.83, 3.59, 50.93], [-6.25, 5.35, 50.44], [-3.18, 3.58, 50.27], [-8.61, 5.35, 49.71], [-3.51, 5.35, 48.68], [-8.25, 3.58, 48.12], [-1.19, 5.35, 47.96], [-5.92, 3.57, 47.4], [-0.86, 3.58, 46.35], [-6.24, 5.35, 45.79], [-3.21, 3.58, 45.69], [-8.58, 5.36, 45.13], [-3.53, 5.35, 44.09], [-8.26, 3.59, 43.54], [-1.19, 5.35, 43.43], [-5.92, 3.57, 42.87], [-0.86, 3.58, 41.83], [-6.24, 5.35, 41.27], [-3.21, 3.58, 41.17], [-8.58, 5.36, 40.61], [-3.53, 5.35, 39.57], [-8.26, 3.59, 39.02], [-1.19, 5.35, 38.91], [-5.92, 3.57, 38.35], [-0.86, 3.58, 37.31], [-6.27, 5.35, 36.73], [-3.15, 3.58, 36.76], [-8.64, 5.31, 36.06], [-3.58, 5.25, 35.09], [-8.3, 3.52, 34.44], [-1.21, 5.29, 34.17], [-6.04, 3.54, 33.63], [-1.0, 3.64, 32.5], [-6.79, 5.2, 31.98], [-3.42, 3.6, 31.63], [-4.72, 5.42, 30.74]], "relaxed_positions_A": [[-3.38, 1.75, 6.85], [-5.05, 6.74, 6.62], [-5.05, 3.19, 7.05], [-3.38, 4.77, 7.06], [-5.06, 3.31, 9.13], [-3.37, 1.27, 9.29], [-3.37, 4.92, 9.26], [-5.06, 6.38, 9.42], [-3.37, 4.93, 11.55], [-5.05, 2.92, 11.71], [-5.05, 6.46, 11.71], [-3.37, 0.91, 11.87], [-5.05, 6.54, 13.99], [-3.37, 4.52, 14.15], [-3.37, 0.99, 14.15], [-5.05, 2.51, 14.31], [-3.37, 1.07, 16.42], [-5.05, 6.13, 16.59], [-5.05, 2.59, 16.59], [-3.37, 4.11, 16.75], [-5.05, 2.67, 18.86], [-3.37, 0.66, 19.02], [-3.37, 4.2, 19.02], [-5.05, 5.72, 19.18], [-3.37, 4.28, 21.3], [-5.05, 2.26, 21.46], [-5.05, 5.8, 21.46], [-3.37, 0.25, 21.62], [-5.05, 5.88, 23.74], [-3.37, 3.87, 23.9], [-3.37, 0.33, 23.9], [-5.05, 1.85, 24.06], [-3.36, 0.41, 26.19], [-5.06, 5.52, 26.4], [-5.06, 1.88, 26.38], [-3.34, 3.48, 26.51], [-5.11, 2.03, 28.5], [-6.78, 0.15, 29.16], [-6.82, 3.52, 28.58], [-5.11, 5.01, 28.97], [-0.01, 1.75, 6.85], [-1.68, 6.74, 6.62], [-1.68, 3.19, 7.05], [-0.01, 4.77, 7.06], [-1.69, 3.31, 9.13], [-10.11, 1.27, 9.29], [-0.0, 4.92, 9.26], [-1.69, 6.38, 9.42], [0.0, 4.93, 11.55], [-1.68, 2.92, 11.71], [-1.68, 6.46, 11.71], [0.0, 0.91, 11.87], [-1.68, 6.54, 13.99], [0.0, 4.52, 14.15], [0.0, 0.99, 14.15], [-1.68, 2.51, 14.31], [0.0, 1.07, 16.42], [-1.68, 6.13, 16.59], [-1.68, 2.59, 16.59], [0.0, 4.11, 16.75], [-1.68, 2.67, 18.86], [0.0, 0.66, 19.02], [0.0, 4.2, 19.02], [-1.68, 5.72, 19.18], [0.0, 4.28, 21.3], [-1.68, 2.26, 21.46], [-1.68, 5.8, 21.46], [0.0, 0.25, 21.62], [-1.68, 5.88, 23.74], [0.0, 3.87, 23.9], [0.0, 0.33, 23.9], [-1.68, 1.85, 24.06], [-10.11, 0.43, 26.16], [-1.65, 5.51, 26.32], [-1.66, 1.88, 26.31], [-10.1, 3.46, 26.47], [-1.67, 2.02, 28.54], [-3.27, 0.08, 28.8], [-3.2, 3.51, 28.62], [-1.68, 5.0, 28.76], [-6.75, 1.75, 6.85], [-8.42, 6.74, 6.62], [-8.42, 3.19, 7.05], [-6.75, 4.77, 7.06], [-8.43, 3.31, 9.13], [-6.74, 1.27, 9.29], [-6.74, 4.92, 9.26], [-8.43, 6.38, 9.42], [-6.74, 4.93, 11.55], [-8.42, 2.92, 11.71], [-8.42, 6.46, 11.71], [-6.74, 0.91, 11.87], [-8.42, 6.54, 13.99], [-6.74, 4.52, 14.15], [-6.74, 0.99, 14.15], [-8.42, 2.51, 14.31], [-6.74, 1.07, 16.42], [-8.42, 6.13, 16.59], [-8.42, 2.59, 16.59], [-6.74, 4.11, 16.75], [-8.42, 2.67, 18.86], [-6.74, 0.66, 19.02], [-6.74, 4.2, 19.02], [-8.42, 5.72, 19.18], [-6.74, 4.28, 21.3], [-8.42, 2.26, 21.46], [-8.42, 5.8, 21.46], [-6.74, 0.25, 21.62], [-8.42, 5.88, 23.74], [-6.74, 3.87, 23.9], [-6.74, 0.33, 23.9], [-8.42, 1.85, 24.06], [-6.74, 0.42, 26.18], [-8.42, 5.54, 26.35], [-8.44, 1.85, 26.34], [-6.75, 3.49, 26.51], [-8.44, 2.02, 28.56], [-0.0, 0.02, 29.26], [-10.07, 3.58, 28.56], [-8.46, 5.01, 28.76], [-9.4, 1.79, 53.89], [-8.4, 0.02, 52.61], [-1.33, 1.8, 52.55], [-5.97, 0.02, 52.05], [-0.9, 0.03, 50.96], [-6.33, 1.79, 50.47], [-3.26, 0.02, 50.3], [-8.68, 1.79, 49.74], [-3.59, 1.79, 48.71], [-8.33, 0.02, 48.15], [-1.26, 1.79, 47.99], [-5.99, 0.01, 47.43], [-0.94, 0.01, 46.39], [-6.31, 1.78, 45.83], [-3.28, 0.02, 45.72], [-8.66, 1.79, 45.16], [-3.61, 1.79, 44.12], [-8.34, 0.03, 43.57], [-1.26, 1.79, 43.47], [-5.99, 0.01, 42.9], [-0.94, 0.01, 41.86], [-6.31, 1.78, 41.3], [-3.28, 0.02, 41.2], [-8.66, 1.79, 40.64], [-3.61, 1.79, 39.6], [-8.34, 0.03, 39.05], [-1.26, 1.79, 38.94], [-5.99, 0.01, 38.38], [-0.94, 0.01, 37.34], [-6.33, 1.78, 36.77], [-3.27, 0.02, 36.59], [-8.67, 1.78, 36.11], [-3.66, 1.81, 35.01], [-8.52, -0.0, 34.46], [-1.27, 1.9, 34.3], [-6.27, 6.92, 33.74], [-1.28, 0.06, 32.76], [-6.54, 1.63, 32.06], [-3.58, 0.01, 33.04], [-4.33, 1.32, 31.27], [-9.4, 5.33, 53.89], [-8.4, 3.56, 52.61], [-1.33, 5.33, 52.55], [-5.97, 3.56, 52.05], [-0.9, 3.56, 50.96], [-6.33, 5.32, 50.47], [-3.26, 3.56, 50.3], [-8.68, 5.33, 49.74], [-3.59, 5.33, 48.71], [-8.33, 3.56, 48.15], [-1.26, 5.33, 47.99], [-5.99, 3.55, 47.43], [-0.94, 3.55, 46.39], [-6.31, 5.32, 45.83], [-3.28, 3.56, 45.72], [-8.66, 5.33, 45.16], [-3.61, 5.33, 44.12], [-8.34, 3.57, 43.57], [-1.26, 5.33, 43.47], [-5.99, 3.55, 42.9], [-0.94, 3.55, 41.86], [-6.31, 5.32, 41.3], [-3.28, 3.56, 41.2], [-8.66, 5.33, 40.64], [-3.61, 5.33, 39.6], [-8.34, 3.57, 39.05], [-1.26, 5.33, 38.94], [-5.99, 3.55, 38.38], [-0.94, 3.55, 37.34], [-6.34, 5.32, 36.78], [-3.23, 3.56, 36.78], [-8.69, 5.29, 36.08], [-3.67, 5.24, 35.11], [-8.36, 3.51, 34.46], [-1.28, 5.28, 34.27], [-6.09, 3.52, 33.63], [-1.05, 3.59, 32.63], [-6.8, 5.23, 32.04], [-3.48, 3.55, 31.66], [-4.72, 5.42, 30.75]], "largest_force_eV_per_A": 0.036}, "run_times": ["structure search with the learned potential PET-MAD and D3 (200 atoms): 270 s on 16 vCPUs (Intel Xeon).", "r²SCAN+rVV10 potentials and edges of a bulk crystal in our DFT code, 2 runs (4 to 8 atoms): 5 to 6 s each on 16 vCPUs (AMD EPYC, Intel Xeon).", "HSE06 band edges of a bulk crystal in our DFT code, 2 runs (4 to 8 atoms): 6 to 13 s each on 16 vCPUs (AMD EPYC).", "r²SCAN+rVV10 relaxation of a slab in our DFT code, 3 runs (80 to 200 atoms): 52 to 1,045 s each on 16 vCPUs (AMD EPYC).", "r²SCAN+rVV10 single point of a slab in our DFT code, 3 runs (80 to 200 atoms): 36 to 357 s each on 16 vCPUs (AMD EPYC)."]}